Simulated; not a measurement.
{"formula": "Ba2ZrTe2S2", "space_group": "I4/mmm", "property": "band gap", "method": {"name": "HSE06, without phonons or spin–orbit coupling, but for the values that name the coupling", "program": "dft"}, "notes": ["The change that spin–orbit coupling makes to the gap is from HSE06 made self-consistent with it.", "The gap with the coupling is the one to compare with measurement.", "In our tests on 16 gaps under 4 eV, HSE06 with the coupling was 0.2 eV narrower than measured on average, and it can be 1 eV narrower in an ionic crystal."], "values": {"band_gap_eV": 0.57, "gap_type": "direct", "valence_top_at": "Γ", "conduction_bottom_at": "Γ", "least_direct_gap_eV": 0.57, "band_gap_with_spin_orbit_eV": 0.34, "least_direct_gap_with_spin_orbit_eV": 0.34}, "structure": {"cell": {"a": 5.026, "c": 17.404}, "sites": [["Ba", "4e", 0, 0, 0.3692], ["Zr", "2a", 0, 0, 0], ["Te", "4e", 0, 0, 0.1684], ["S", "4c", 0, 0.5, 0]], "relaxed_in": "r²SCAN+rVV10", "starting_structure": "a guess, made by putting other elements into another crystal's structure, and relaxing or resizing it with learned potentials"}, "ground_state": {"method": "r²SCAN+rVV10", "program": "dft", "energy_above_hull_meV_per_atom": 0, "band_gap_eV": 0.23, "band_gap_with_spin_orbit_eV": 0.0, "magnetic_order": "none"}, "notes_on_the_results": {"on_the_method": {"known_error": "In our tests on 27 semiconductors to which it gave under 1 eV, HSE06 missed the measured gap by 0.2 eV on average."}}, "run_times": {"this_property": ["HSE06 single point with band energies, 2 runs (7 atoms, 64 k-points): 17 s (bands at 3 k-points) and 18 s (bands at 2 k-points) on 16 vCPUs (AMD EPYC).", "HSE06+SOC single point (7 atoms, 64 k-points): 80 s on 16 vCPUs (AMD EPYC).", "HSE06+SOC single point with band energies, 2 runs (7 atoms, 64 k-points, bands at 3 k-points): 2.7 to 3.1 min each on 16 vCPUs (AMD EPYC).", "Together these used 2.1 vCPU-hours."]}}